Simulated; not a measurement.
{"property": "ideal shear strength", "host": "CuPd", "host_structure": "B2", "load": "shear on (1 1 0) along [0 0 1]", "series": ["Ideal strengths of B2 CuPd", "The ideal strength of B2 crystals in shear on (1 1 0) along [0 0 1]"], "definition": "The crystal's (1 1 0) planes, whose normal is z, are sheared evenly towards [0 0 1], which is x, with its atoms and the other five stresses relaxed. The ideal strength is the first peak of the true stress against the engineering strain, along a path that keeps the cell's periodicity and the symmetry that the load leaves. It is an upper bound for a crystal with no defects, and real ones usually fail far below it.", "method": "r²SCAN, PBEsol and RPBE each relaxed the crystal and followed its own path, in VASP 6.6.1 (a patched build), in a cell of 2 atoms with 5,488 k-points and Methfessel–Paxton smearing of 0.2 eV. All values are from plane waves to 600 eV and the PAW datasets Cu_GW and Pd_sv_GW. Stresses were corrected for the basis's Pulay stress. An optimiser of ours relaxed whatever the load's symmetry leaves free, until what was left should change the stress by about 1% or 0.02 GPa, though a point, even the peak, can be some 6% high where the crystal is about to give way. The highest point was then nudged, within that symmetry, and relaxed again more tightly. A fall of under 2% or 0.12 GPa isn't counted as a peak. The peak is the highest calculated point, so its strain can be off by half a step, and its stress can be about 2% low. The runs had no spin, and at the highest stress a start from parallel moments found no lower state. r²SCAN's path was tested near its highest stress, and further back if it was unstable there. The test took the phonons by finite displacements (Phonopy), at the 16 wavevectors of a supercell of 32 atoms with 162 k-points, and long waves in every direction from the elastic constants under that stress. It misses instabilities at other wavevectors, and any that has healed by that strain. Wavevectors are in the conventional cell's reciprocal vectors. There is no spin–orbit coupling, zero-point motion or temperature.", "known_errors": "On the cases calculated so far, the main method missed its check against published measurements, most of them taken from abstracts or at second hand: a crystal's lowest limit in shear differed from the stress at an indenter's first pop-in by 38% (1.9 GPa) at the median of 22 crystals, and was the higher in 12, and the order was right in 83% of the pairs whose measurements differ by over 30%. In a sample of cases, a finer k-mesh with less smearing moved most peaks by under 1%, but several metals' by up to 7%. Where a curve pauses, the mesh can also decide whether that pause counts as the first peak, and so change the value severalfold. Single points in a second code, our DFT code, on the same structures gave most peak stresses within 2%, and all over 1 GPa within 6%. A metal's first slope is less certain than its peak. ", "peak_stress_GPa": {"r2SCAN": 10.6, "PBEsol": 11.7, "RPBE": 9.06}, "agreement": "The methods span 2.64 GPa, or 25% of their mean size.", "strain_at_the_peak_percent": {"r2SCAN": 19.3, "PBEsol": 21.0, "RPBE": 21.0}, "how_the_path_ends": {"r2SCAN, PBEsol and RPBE": "The stress passes through a smooth peak."}, "earlier_instability": "In r²SCAN the path becomes unstable at about 9.3% strain and 7.62 GPa, which is 72% of its highest stress, by a soft phonon at q = (0.5, 0.5, 0). Beyond that the crystal would leave this path. It may fail there, or turn into a less symmetric form that carries more, which wasn't followed.", "peak_stress_over_modulus_under_this_load_r2SCAN": 0.112, "unstrained_crystal": {"space_group": "Pm-3m (221)", "conventional_cell_to_which_the_indices_refer": {"r2SCAN": {"a_ang": 2.98}, "PBEsol": {"a_ang": 2.961}, "RPBE": {"a_ang": 3.046}}, "modulus_under_this_load_from_the_elastic_constants_r2SCAN_GPa": 95, "the_same_from_a_parabola_through_the_path's_first_three_points_r2SCAN_GPa": 96, "structure_r2SCAN": {"cell_ang": [[0.0, 2.107, 2.107], [0.0, -2.107, 2.107], [2.98, 0.0, 0.0]], "atoms_ang": ["Cu 0.000 0.000 0.000", "Pd 1.490 0.000 2.107"]}}, "path_r2SCAN": {"columns": ["strain_percent", "stress_GPa", "energy_meV_per_atom", "volume_change_percent", "strain_along_z_percent", "the_Cu–Pd_bond_that_stretches_most_ang"], "rows": ["0.0 | 0.0 | 0.0 | 0.0 | 0.0 | 2.581", "1.4 | 1.33 | 0.8 | 0.0 | 0.0 | 2.598", "3.5 | 3.25 | 4.7 | 0.1 | 0.4 | 2.627", "7.0 | 6.12 | 18.5 | 0.4 | 1.4 | 2.679", "10.5 | 8.39 | 40.0 | 0.9 | 2.9 | 2.736", "14.0 | 9.88 | 67.4 | 1.5 | 4.6 | 2.796", "17.5 | 10.6 | 98.2 | 2.3 | 6.4 | 2.859", "19.3 | 10.6 | 114.4 | 2.7 | 7.3 | 2.891", "21.0 | 10.6 | 129.7 | 3.1 | 8.2 | 2.922", "22.8 | 10.3 | 145.3 | 3.5 | 9.1 | 2.955", "24.5 | 10.1 | 160.1 | 3.9 | 9.9 | 2.987"]}, "tests_of_stability_r2SCAN": {"columns": ["strain_percent", "lowest_phonon", "stiffness_of_the_softest_long_wave_GPa"], "rows": ["7.0 | 0.83 THz at q = (0, 0.5, 0.5) | 12.0", "10.5 | 0.66i THz at q = (0.5, 0.5, 0) | 5.5", "17.5 | 1.64i THz at q = (0.5, 0.5, 0) | -8.9"]}, "path_PBEsol_strain_percent_and_stress_GPa": "0.0 0.0; 1.4 1.43; 3.5 3.53; 7.0 6.66; 10.5 9.11; 14.0 10.8; 17.5 11.6; 21.0 11.7; 24.5 11.3", "path_RPBE_strain_percent_and_stress_GPa": "0.0 0.0; 1.4 1.13; 3.5 2.78; 7.0 5.21; 10.5 7.12; 14.0 8.41; 17.5 9.02; 21.0 9.06; 24.5 8.73", "at_the_highest_stress_r2SCAN": {"space_group": "C2/m (12)", "stresses_xx_yy_zz_yz_xz_xy_GPa_tension_positive": [-0.02, -0.02, -0.01, 0.0, 10.6, 0.0], "bonds_in_the_cell_with_their_lengths_unstrained_and_here_ang": ["2 Cu–Pd: 2.58 to 2.89", "2 Cu–Cu: 2.98 to 3.15", "2 Pd–Pd: 2.98 to 3.15", "4 Cu–Pd: 2.58 to 2.57", "2 Cu–Pd: 2.58 to 2.47", "1 Cu–Cu: 2.98 to 2.79", "1 Pd–Pd: 2.98 to 2.79"], "structure": {"cell_ang": [[0.406, 2.155, 2.262], [0.406, -2.155, 2.262], [2.787, 0.0, 0.0]], "atoms_ang": ["Cu 0.000 0.000 0.000", "Pd 1.800 0.000 2.262"]}}, "run_times": ["r²SCAN relaxation of the crystal, in VASP (2 atoms): 168 s on 16 vCPUs (AMD EPYC).", "r²SCAN relaxations along the path, in VASP, 2 runs (2 atoms): 1,261 to 1,385 s each on 16 vCPUs (AMD EPYC).", "r²SCAN single point at the peak, and a trial of moments, in VASP (2 atoms): 569 s on 16 vCPUs (AMD EPYC).", "r²SCAN phonons and stiffness of the unstrained crystal, in VASP (32 atoms): 3,199 s on 32 vCPUs (AMD EPYC).", "r²SCAN phonons and stiffness of the strained crystal, in VASP, 3 runs (32 atoms): 12,154 to 14,506 s each on 32 vCPUs (AMD EPYC).", "PBEsol relaxation of the crystal, in VASP (2 atoms): 34 s on 16 vCPUs (AMD EPYC).", "PBEsol relaxations along the path, in VASP (2 atoms): 754 s on 16 vCPUs (Intel Xeon).", "RPBE relaxation of the crystal, in VASP (2 atoms): 44 s on 16 vCPUs (AMD EPYC).", "RPBE relaxations along the path, in VASP (2 atoms): 1,229 s on 16 vCPUs (Intel Xeon)."]}